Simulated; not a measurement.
{"formula": "Y3MgAlS7", "space_group": "P6_3", "property": "lattice thermal conductivity", "of": {"temperature_K": 300}, "method": {"name": "the phonons' Boltzmann equation with three-phonon, four-phonon and isotope scattering, and wave-like tunnelling between branches, on forces from r²SCAN", "program": "The DFT code, phono3py 4.13 and FourPhonon 1.3, with our own scripts for the force constants", "known_error": "In our test of r²SCAN near 300 K on 44 crystals that are bonded in three dimensions, it lay typically 13% above single crystals' measured values and 50% above polycrystals', and one in ten was off by a factor of 2."}, "notes": ["The crystal is taken as perfectly ordered, and any mixing of its elements on one kind of site, as in a solid solution, would usually lower the conductivity, and greatly if their masses differ widely.", "The conductivity is a mean over directions, for the perfect lattice as it is at 0 K, whether or not that survives to this temperature.", "The force constants were fitted to the forces in 58 randomly displaced supercells, with Born charges found by perturbation theory with r²SCAN.", "The strongest bonds set the cubic forces' share, which says little of a loosely held atom.", "The carriers' medians are weighted by the heat that each mode carries, and that of the free path needn't be the product of the other two. These medians follow whichever modes still carry the heat, so more scattering can raise them.", "Branches are counted from the lowest at each wavevector.", "The phonons' mesh has 225 wavevectors, and a listed mode's share of the heat is that of all its equivalent wavevectors together. The modes nearest Γ also stand for the longer waves that the mesh misses, so their shares, and those of the lowest frequencies, depend on the mesh.", "Tunnelling between branches is in the conductivity, and is left out of the shares of the heat and of the medians.", "An element's sites are numbered in the order in which the structure lists them.", "Wavevectors q are in the reciprocal axes of the conventional cell.", "The remaining notes are on the crystal's structure and ground state.", "The gap in r²SCAN is typically 20 to 30% too narrow, by our tests."], "structure": {"cell": {"a": 9.7, "c": 6.163}, "sites": [["Y", "6c", 0.1521, 0.3811, 0], ["Mg", "2a", 0, 0, 0.3305], ["Al", "2b", "1/3", "2/3", 0.4237], ["S", "2b", "1/3", "2/3", 0.7867], ["S", "6c", 0.0937, 0.5734, 0.2677], ["S", "6c", 0.1054, 0.2428, 0.5907]], "relaxed_in": "r²SCAN", "starting_structure": "a guess, made by putting other elements into another crystal's structure, and relaxing or resizing it with learned potentials"}, "values": {"conductivity_W_per_m_K": 2.0, "conductivity_by_axis_W_per_m_K": {"a": 1.6, "b": 1.6, "c": 2.7}, "isotopically_pure_conductivity_W_per_m_K": 2.0, "conductivity_in_100_nm_grains_W_per_m_K": 1.4, "conductivity_by_axis_within_one_100_nm_grain_W_per_m_K": {"a": 1.2, "b": 1.2, "c": 2.0}, "frequency_below_which_heat_is_carried_in_100_nm_grains_cm-1": {"50%": 52, "90%": 191}, "percent_of_heat_by_the_lowest_three_branches_in_100_nm_grains": 70, "lattice_thermal_diffusivity_mm2_per_s": 1.1, "isochoric_heat_capacity_MJ_per_m3_K": 1.77, "heat_carriers": {"median_free_path_nm": 34, "median_speed_km_per_s": 2.9, "median_lifetime_ps": 9.3, "percent_of_heat_capacity_that_carries_half_the_heat": 0.51}, "frequency_below_which_heat_is_carried_cm-1": {"50%": 45, "90%": 140}, "percent_of_heat_by_frequency_cm-1": {"0 to 50": 58, "50 to 75": 22, "75 to 100": 6, "100 to 125": 3, "125 to 150": 2, "150 to 175": 1, "175 to 200": 1, "200 to 225": 1, "225 to 250": 1, "over 250": 4}, "percent_of_heat_by_branch": {"1": 31, "2": 27, "3": 21, "4": 3, "5": 1, "6": 1, "7 to 72": 17}, "modes_that_carry_the_most_heat": [{"branch": 1, "at": "q = (1/5, 0, 1/9)", "equivalent_wavevectors": 12, "frequency_cm-1": 31, "speed_km_per_s": 2.9, "lifetime_ps": 26, "percent_of_heat": 8.8}, {"branch": 3, "at": "q = (0, 0, 1/9)", "equivalent_wavevectors": 2, "frequency_cm-1": 34, "speed_km_per_s": 5.6, "lifetime_ps": 36, "percent_of_heat": 7.3}, {"branch": 3, "at": "q = (1/5, 0, 1/9)", "equivalent_wavevectors": 12, "frequency_cm-1": 54, "speed_km_per_s": 4.6, "lifetime_ps": 7.4, "percent_of_heat": 6.5}, {"branch": 2, "at": "q = (1/5, 0, 0)", "equivalent_wavevectors": 6, "frequency_cm-1": 27, "speed_km_per_s": 3.4, "lifetime_ps": 21, "percent_of_heat": 6.1}, {"branch": 2, "at": "q = (1/5, 0, 1/9)", "equivalent_wavevectors": 12, "frequency_cm-1": 33, "speed_km_per_s": 3.1, "lifetime_ps": 15, "percent_of_heat": 5.9}, {"branch": 1, "at": "q = (1/5, 0, 0)", "equivalent_wavevectors": 6, "frequency_cm-1": 26, "speed_km_per_s": 3.1, "lifetime_ps": 23, "percent_of_heat": 5.6}, {"branch": 3, "at": "q = (1/5, 0, 0)", "equivalent_wavevectors": 6, "frequency_cm-1": 42, "speed_km_per_s": 4.7, "lifetime_ps": 9.3, "percent_of_heat": 5.2}, {"branch": 1, "at": "q = (1/5, 0, 2/9)", "equivalent_wavevectors": 12, "frequency_cm-1": 45, "speed_km_per_s": 2.9, "lifetime_ps": 13, "percent_of_heat": 3.5}], "heat_capacity_weighted_anharmonic_linewidth_percent_of_frequency": 1.9, "cubic_forces_at_classical_thermal_displacements_percent_of_harmonic": 17, "four_phonon_percent_of_heat_carrying_phonons_scattering": 4, "tunnelling_percent_of_conductivity": 14}, "ground_state": {"method": "r²SCAN", "program": "dft", "energy_above_hull_meV_per_atom": 18, "magnetic_order": "none"}, "notes_on_the_results": {"notes": ["The conductivity would be 4% higher without four-phonon scattering, and unchanged in the relaxation-time approximation.", "Our own correction for the longest sound waves, which phono3py's mesh samples poorly, gives 16% of the conductivity.", "The grains' walls are taken to scatter every phonon. The conductivity in grains includes 0.28 W/(m K) of tunnelling, which was calculated again with the walls' scattering added to the modes' widths. The values by axis within one grain include tunnelling.", "Tunnelling isn't calculated again for the mean values without four-phonon scattering and with one isotope of each element, but is held at 0.28 W/(m K).", "By the fitted force constants, the lowest optical mode at Γ is 64 cm⁻¹, moving the atoms mostly perpendicular to c, with 83% of its kinetic energy on Y and 17% on S; and the lowest mode of the waves that double the cell, at M, is 54 cm⁻¹, moving the atoms mostly perpendicular to c, with 65% of its kinetic energy on Y and 30% on S (15% on S3 and 14% on S2). A mode can be low because its atoms are heavy, so these shares needn't show which atom is held most loosely.", "A separate calculation of its harmonic spectrum, by frozen waves, found no imaginary mode at its own wavevectors."]}, "run_times": {"this_property": ["Drawing of randomly displaced supercells: 2 s on 4 vCPUs (AMD EPYC).", "r²SCAN single point, 62 runs: from 9 s (72 atoms, 3 k-points) to 44 s (120 atoms, 9 k-points) on 16 vCPUs (AMD EPYC), summing to 18 min.", "r²SCAN DFPT permittivity and Born charges with their ground state (24 atoms, 36 k-points, further k-points of its own for the field's response): 23 s on 16 vCPUs (AMD EPYC).", "phono3py and FourPhonon, phonon Boltzmann transport with three-phonon scattering and randomly sampled four-phonon processes, after a fit of force constants to given forces (24 atoms, 225 three-phonon q-points): 3.3 min on 16 vCPUs (AMD EPYC).", "Together these used 5.8 vCPU-hours."]}}